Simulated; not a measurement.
{"formula": "W2Mo9", "space_group": "C2/m", "property": "plasma frequency and Fermi velocity", "method": {"name": "r²SCAN", "program": "The DFT code and BoltzTraP2 26.3.1", "known_error": "In our tests on 28 metals, its plasma frequencies missed the measured ones by 13% in the median and were mostly too high, most of all in the magnets Fe and FeSn, at 1.7 and 2.6 times the measured."}, "caution": "Some of these results are doubtful; see the notes after them.", "values": {"plasma_frequency_eV": null, "rms_fermi_velocity_1e5_m_per_s": null, "resistivity_times_mean_free_path_1e-16_ohm_m2": null}, "structure": {"cell": {"a": 9.974, "b": 3.155, "c": 11.366, "beta": 105.26}, "sites": [["W", "4i", 0.091, 0, 0.6365], ["Mo", "2a", 0, 0, 0], ["Mo", "4i", 0.1816, 0, 0.2725], ["Mo", "4i", 0.273, 0, 0.9093], ["Mo", "4i", 0.3637, 0, 0.5457], ["Mo", "4i", 0.4543, 0, 0.1816]], "relaxed_in": "r²SCAN", "starting_structure": "a guess, made by putting other elements into another crystal's structure, and relaxing or resizing it with learned potentials"}, "ground_state": {"method": "r²SCAN", "program": "dft", "energy_above_hull_meV_per_atom": 2, "magnetic_order": "none"}, "notes_on_the_results": {"notes": ["The sums over the Fermi surface are at 300 K, without spin–orbit coupling. The plasma frequency is Drude's, unscreened. All electrons are taken to have one mean free path λ, which isn't calculated. Correlations that make electrons heavier are left out. The figures below failed a check, so they are only a guide, and aren't given as values.", "The plasma frequency is 7.49 eV at 4° from a, 7.40 along b and 6.99 at 4° from the normal to the ab plane, with a root mean square of 7.30. The root-mean-square velocity is 7.89 × 10⁵ m/s. On their own k-mesh, these sums have 0.51 states per eV and atom at the Fermi level.", "The resistivity times λ is 7.32 × 10⁻¹⁶ Ω m² at 3° from a, 7.74 along b and 8.53 at 3° from the normal to the ab plane, with a harmonic mean of 7.83.", "These figures aren't quite converged: between the two densest k-meshes that were used, the lowest, the middle and the highest plasma frequency differ by 0.43, 0.29 and 0.27 eV, and their root mean square by 4%.", "These figures fail our check of the slopes at some points, where the interpolated ones are about 8% too shallow."]}, "run_times": {"this_property": ["r²SCAN single point with band energies, 18 runs (11 atoms, 324 k-points): from 12 s (bands at 121 k-points) to 31 s (bands at 841 k-points) on 16 vCPUs (AMD EPYC), summing to 7.4 min.", "BoltzTraP2, band interpolation and Boltzmann transport, 4 runs (11 atoms, 14 bands): from 12 s (121 irreducible k-points) to 43 s (2,472 irreducible k-points) on 4 vCPUs (AMD EPYC), summing to 83 s.", "BoltzTraP2, band interpolation and Boltzmann transport (11 atoms, 14 bands, 7,641 irreducible k-points): 3.8 min on 32 vCPUs (AMD EPYC).", "Together these used 4.1 vCPU-hours."]}}